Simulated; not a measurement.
{"formula": "Ca8Sb5S", "space_group": "I-4", "property": "plasma frequency and Fermi velocity", "method": {"name": "r²SCAN+rVV10", "program": "The DFT code and BoltzTraP2 26.3.1", "known_error": "In our tests on 28 metals, its plasma frequencies missed the measured ones by 13% in the median and were mostly too high, most of all in the magnets Fe and FeSn, at 1.7 and 2.6 times the measured."}, "notes": ["BoltzTraP2 interpolated the bands from 192 irreducible k-points. The sums over the Fermi surface are at 300 K, without spin–orbit coupling. The plasma frequency is Drude's, unscreened. All electrons are taken to have one mean free path λ, which isn't calculated. Correlations that make electrons heavier are left out."], "values": {"plasma_frequency_eV": 1.61, "rms_fermi_velocity_1e5_m_per_s": 2.47, "resistivity_times_mean_free_path_1e-16_ohm_m2": 50.7, "lowest_plasma_frequency_eV": 1.6, "highest_plasma_frequency_eV": 1.62, "resistivity_times_mean_free_path_along_best_axis_1e-16_ohm_m2": 49.8, "resistivity_times_mean_free_path_along_worst_axis_1e-16_ohm_m2": 52.6}, "structure": {"cell": {"a": 9.254, "c": 9.437}, "sites": [["Ca", "8g", 0.0659, 0.1919, 0.2962], ["Ca", "8g", 0.0782, 0.3242, 0.9428], ["Sb", "2a", 0, 0, 0], ["Sb", "8g", 0.1266, 0.2516, 0.6205], ["S", "2c", 0, 0.5, 0.25]], "relaxed_in": "r²SCAN+rVV10", "starting_structure": "a guess, made by putting other elements into a known structure and scaling its cell"}, "ground_state": {"method": "r²SCAN+rVV10", "program": "dft", "energy_above_hull_meV_per_atom": 52, "magnetic_order": "none"}, "notes_on_the_results": {"notes": ["The plasma frequency is 1.62 eV in the ab plane and 1.60 along c, with a root mean square of 1.61. On their own k-mesh, these sums have 0.47 states per eV and atom at the Fermi level.", "The resistivity times λ is 49.8 × 10⁻¹⁶ Ω m² in the ab plane and 52.6 along c, with a harmonic mean of 50.7.", "The remaining notes are on the crystal's structure and ground state.", "The ground state's Fermi level lies about 0.5 eV below a gap of about 1.4 eV, with 1 hole between them for every 14 atoms."]}, "run_times": {"this_property": ["r²SCAN+rVV10 single point with band energies, 5 runs (14 atoms, 108 k-points): from 13 s (bands at 32 k-points) to 51 s (bands at 320 k-points) on 16 vCPUs (AMD EPYC), summing to 2.8 min.", "BoltzTraP2, band interpolation and Boltzmann transport, 3 runs (14 atoms, 4 bands): from 2 s (75 irreducible k-points) to 3 s (32 irreducible k-points) on 4 vCPUs (AMD EPYC), summing to 7 s.", "Together these used 45 vCPU-minutes."]}}